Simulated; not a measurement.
{"property": "local vibrational modes of a defect", "host": "silicon", "formula": "Si", "defect": "S on a site of Si paired with Se on a site of Si", "symbol": "S_Si–Se_Si", "charge": "+2", "space_group_of_the_host": "Fd-3m", "series": ["Local modes of S on a site of Si paired with another defect, in silicon", "Local modes of S_Si–Se_Si in silicon, by charge", "Local modes of S_Si–Se_Si(+2) across hosts"], "method": "Every value is calculated by DFT, and not measured, in the plane-wave PAW program VASP 6.6.1, and is in the meta-GGA r²SCAN unless it's under another method's name. The cell has 216 sites, on the lattice of r²SCAN in our DFT code, with one mean-value k-point, a cutoff of 500 eV and the PAW files S_GW, Se_GW and Si. Its charge has a uniform background, and its forces no correction for that. Each run began with a rough one in PBEsol, from neutral atoms, whose mismatch in charge can set off a BRMIX warning there. The form and spin that it starts from were the lowest at this charge in HSE06, in a search of many sites, shapes and spins in our DFT code, on an earlier build, in which this charge is stable for some Fermi levels. That leaves out states whose carrier spreads into the host's bands. Such a search misses a lower form in about 4% of cases. r²SCAN relaxed that start, and moved the light atom (S#1) by ±0.02 Å along three axes. The other force constants began as the perfect supercell's in r²SCAN, with guessed springs for new bonds. Those that a local mode needs were then calculated, by further moves along it, until at least 95% of it lay along calculated moves. That analysis is by our own code. To compare methods, r²SCAN, the screened hybrid HSE06 and the GGAs PBEsol and RPBE were each set to relax the defect in a cell of 64 sites with one k-point, and to move one light atom there along its stiffest axis. All keep that one lattice. Each method's own would change its values. There is no dispersion term, spin–orbit coupling, temperature or zero-point expansion of the lattice.", "lab_check": "For modes of heavier atoms, r²SCAN passed a check against 45 measured lines in semiconductors, with none in an oxide. It found no mode for one. Its harmonic values of the rest were 2.0% off on average and 9% at worst, and its changes between defects in one host were 8% off, with the right sign in 269 of the 270 that were over 3%. HSE06 was about 2% off, and PBEsol and RPBE 3 to 4% too low. Over both H and heavier atoms, 45 isotope shifts were 4.6% off. Most of the measured lines were read in abstracts, reviews and tables, and no mode in a gap of the host's bands was among them.", "known_error": "In four defects in silicon, a 2×2×2 k-mesh changed the local modes in this cell by at most 1.3%. But it changed the two of H beside Pt by 6% and 25%, and H beside Ag didn't converge on it, so a defect with a deep level and a soft bond can be much further off. Harder PAW files at 950 eV changed 115 defects' modes by 0.5% on average and 7% at most. Moving every atom changed three defects' by at most 0.2%. A mode near a band's edge can count as local in one cell and not in another, and one can be missed if it's weakly localised, above all in a gap, or if it lies mostly on a displaced neighbour. Under 1,000 cm⁻¹ HSE06's values, which come from its forces, are now and then rough. ", "definitions": "A local mode here lies outside the perfect crystal's phonon bands (over 1% above their top, or in a gap and 2.5% clear of them), and has at least 30% of its kinetic energy on the light atoms and their neighbours. The defect's other atoms may have modes of their own, which are given apart, and only where they were calculated and lie over 2% above the bands. The point group is that of the atoms within about 3 Å of the defect, to 0.05 Å. Modes that it makes degenerate are given as one, at their mean, since the cell's shape and its k-points can split them, and can lower the point group too. Wavenumbers are harmonic unless they're called anharmonic, and are for each element's commonest isotope. Whether a mode shows in infrared absorption or Raman scattering isn't calculated. A light atom's force constants and own wavenumbers are with every other atom held, along its three principal axes, and aren't lines of a spectrum. Its quartiles are those of the wavenumbers among which its kinetic energy along that axis is shared once all atoms move. Inside the host's bands these are rough, since they rest mostly on the perfect crystal's force constants, and are no sharp lines. A small v is a vacancy.", "structure_in_r²SCAN": {"shape": "One S lies 0.53 Å from a 4-fold site of Si, with 3 Si at 2.28 to 2.29 Å. One Se lies on a 4-fold site of Si, with 3 Si at 2.41 Å. Those two atoms are 3.13 Å apart.", "point_group": "C3v", "atoms_Å": {"S#1": "0.000 0.000 0.000", "Si#2": "1.605 1.147 1.147", "Si#3": "-1.147 1.147 -1.606", "Si#4": "-1.147 -1.612 1.147", "Se#5": "1.804 -1.810 -1.805"}, "largest_force_left_eV/Å": 0.005}, "electrons_in_r²SCAN": {"net_spin_μB": 0, "least_gap_within_one_spin_at_the_k_point_eV": 0.91, "energies_of_other_net_spins_above_it_unrelaxed_with_64_sites_and_one_k_point_eV": {"2 μB": 1.16}}, "top_of_the_host's_phonon_bands_in_r²SCAN": "519 cm⁻¹, from the force constants of a perfect cell of 216 sites.", "local_modes": "In r²SCAN none was found about S#1, whose motion is shared among the host's own modes, or only weakly localised.", "light_atoms_in_r²SCAN": [{"atom": "S#1", "neighbours_Å": {"Si#2": 2.282, "Si#3": 2.283, "Si#4": 2.287}, "principal_axes": [{"axis": "0.71 0.02 0.70", "force_constant_eV/Å²": 10.9, "own_wavenumber_cm⁻¹": 305, "quartiles_cm⁻¹": [200, 300, 360]}, {"axis": "-0.39 -0.82 0.41", "force_constant_eV/Å²": 10.7, "own_wavenumber_cm⁻¹": 302, "quartiles_cm⁻¹": [200, 290, 360]}, {"axis": "-0.58 0.57 0.58", "force_constant_eV/Å²": 4.33, "own_wavenumber_cm⁻¹": 192, "quartiles_cm⁻¹": [130, 190, 230]}]}], "own_wavenumber_of_S#1_along_its_stiffest_axis": {"by_method_with_64_sites_and_one_k_point_cm⁻¹": {"r²SCAN": 310, "HSE06": 319, "PBEsol": 304, "RPBE": 305}, "methods'_range_as_%_of_their_mean": 4.9}, "bonds_by_method_with_64_sites_and_one_k_point_Å": {"mean from S#1 to Si#2, Si#3 and Si#4": {"r²SCAN": 2.283, "HSE06": 2.28, "PBEsol": 2.286, "RPBE": 2.291}}, "host_crystal": {"primitive_cell_Å": ["0.0000 2.7221 -2.7221", "-2.7221 -2.7221 0.0000", "0.0000 2.7221 2.7221"], "supercell_matrices": {"216 sites": [[-3, -6, -3], [-3, 0, 3], [-3, 0, -3]], "64 sites": [[-2, -4, -2], [-2, 0, 2], [-2, 0, -2]]}}, "run_times": ["r²SCAN relaxation, force constants and local modes, in VASP, in the main cell (216 atoms): 1,823 s on 32 vCPUs (AMD EPYC).", "r²SCAN relaxation and displacements, in VASP, in the small cell (64 atoms): 230 s on 16 vCPUs (AMD EPYC).", "HSE06 relaxation and displacements, in VASP, in the small cell (64 atoms): 419 s on 16 vCPUs (Intel Xeon).", "PBEsol relaxation and displacements, in VASP, in the small cell (64 atoms): 128 s on 16 vCPUs (AMD EPYC).", "RPBE relaxation and displacements, in VASP, in the small cell (64 atoms): 71 s on 16 vCPUs (Intel Xeon).", "r²SCAN single point at another spin, in VASP, in the small cell (64 atoms): 71 s on 16 vCPUs (Intel Xeon)."]}